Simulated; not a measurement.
{"material": "I-4 InPS₄(100) on Fmmm Rb₂P₃(011)", "family": "junctions of semiconductors and insulators", "design": {"substrate": "Rb2P3", "film": "InPS4", "fit": 1}, "method": "One abrupt interface between two stoichiometric slabs in vacuum, at 0 K, with the film strained to the substrate. Indices are on the axes of each space group's standard setting. Each crystal was relaxed beforehand in r²SCAN+rVV10 in VASP. The learned potential PET-MAD ranked its faces and endings, and with D3 chose the arrangement, and but for magnetic metals and some other magnets set the film's thinning and inner displacements and each slab's far face, which DFT holds as they are. r²SCAN+rVV10 in our DFT code (PAW, 480 eV, dipole correction) relaxed up to 6 Å on each side of the interface, and the same atoms of each slab alone, for up to three pairs of endings. The values are those of the pair with the highest work of separation less the cost of its two cuts, which is the potential's less what the bare slabs gain in DFT. Band edges are those of the unstrained bulk crystals in HSE06, plus any spin–orbit shift from r²SCAN in VASP, lined up by the atoms' potentials in each slab's middle, and followed to the interface along any field there.", "check_against_measurements": {"summary": "The valence offsets were compared with published measurements on 103 pairs, whatever face was measured, and the conduction offsets on 40, many of them derived from measured gaps. They were 0.91 and 0.93 eV off (root mean square). Half of the valence offsets were within 0.38 eV, but 19 missed by over 1 eV, and the worst by 3.9 eV. Sorted afterwards, those with a face that is said to be made neutral by a partly filled plane, or with a warning of a field, did no better than predicting no change, and those with a gap of over 6 eV were about 1.2 eV off. The work and the dipole are unchecked. About a fifth of the library was added after this comparison: most of its magnets, ordered alloys and semimetals, every crystal of over 24 atoms, and those with Pr, Nd or a noble gas.", "properties": {"valence offset": {"bar": "missed, with a mean error in a change of 0.92 eV, against a bar of 0.35 and 1.76 for predicting no change", "least_change_taken_as_resolved": "0.95 eV"}, "conduction offset": {"bar": "missed, with a mean error in a change of 0.70 eV, against a bar of 0.35 and 1.42 for predicting no change", "least_change_taken_as_resolved": "0.95 eV"}}}, "known_limit": "Our DFT code often warns that a k-mesh, which is shifted off Γ, lacks the crystal's symmetry. For 107 bulk crystals with that warning, the HSE06 gaps were within 0.1 eV of VASP's. Its effect on the slabs is untested.", "warnings": ["Nothing tests how far the two crystals would react in time, or whether this interface could be grown. Other faces, endings or oxygen contents can give very different values."], "caution": "Some of these results are doubtful; see the notes after them.", "substrate": {"formula": "Rb2P3", "space_group": "Fmmm", "lattice_lengths_A": [8.96, 9.588, 14.57], "face": "(011)", "cells_in_the_ending": 1, "outer_planes_before_relaxing": "Rb, P at 1.1 Å, P₂ at 1.7 Å, Rb₂ at 2.3 Å", "on_the_relaxed_bare_face": "each element's outermost atom lies at a depth of 0.0 Å for Rb and 1.3 Å for P", "hse06_gap_eV": 1.36, "r2scan_rvv10_gap_without_spin_orbit_coupling_eV": 0.94, "spin_orbit_coupling_included": true, "bare_ionisation_energy_eV": 2.43, "bare_electron_affinity_eV": 1.07}, "film": {"formula": "InPS4", "space_group": "I-4", "lattice_lengths_A": [5.637, 5.637, 9.058], "face": "(100)", "cells_in_the_ending": 1, "outer_planes_before_relaxing": "S₂, InP at 1.3 Å, S₂ at 2.6 Å, S₂ at 2.9 Å (the cut goes through a plane of S₃, and leaves it partly filled, with S₂)", "on_the_relaxed_bare_face": "each element's outermost atom lies at a depth of 0.0 Å for S, 1.2 Å for P and 1.8 Å for In", "note": "The lattice lengths are the unstrained crystal's, and the bare levels the strained film's.", "hse06_gap_eV": 3.47, "r2scan_rvv10_gap_without_spin_orbit_coupling_eV": 2.81, "spin_orbit_coupling_included": true, "bare_ionisation_energy_eV": 7.1, "bare_electron_affinity_eV": 3.63}, "fit": "3 cells of InPS₄(100) on 2 of Rb₂P₃(011), with [001] along [100], in 156.3 Å² and 246 atoms; the film is strained by +3.1% and −1.1% in the plane and +0.2% along its normal", "values": {"valence_offset_eV": -2.38, "conduction_offset_eV": -0.27, "work_of_separation_J_per_m2": 0.48, "shortest_distance_across_A": 2.61, "interface_dipole_eV": 2.29, "alignment": "staggered (type II), with the lower conduction edge in InPS₄ and the higher valence edge in Rb₂P₃"}, "standard_errors": {}, "definitions": {"valence_offset_eV": "The film's valence edge less the substrate's.", "conduction_offset_eV": "The film's conduction edge less the substrate's.", "work_of_separation_J_per_m2": "The energy to part the interface into two relaxed slabs, with the film still strained.", "shortest_distance_across_A": "The shortest distance between an atom of the substrate and one of the film.", "interface_dipole_eV": "How far joining raises the film's levels against the substrate's, from where a common vacuum level puts them."}, "search": ["the learned potential PET-MAD, with D3's dispersion, relaxed 32 placings of 2 pairs of endings, and has a work of separation of 0.70 J/m² for this one", "Rb₂P₃ ends, before relaxing and in one cell of its face, in Rb, P at 1.1 Å, P₂ at 1.7 Å, Rb₂ at 2.3 Å", "InPS₄ ends, before relaxing and in one cell of its face, in S₂, InP at 1.3 Å, S₂ at 2.6 Å, S₂ at 2.9 Å (the cut goes through a plane of S₃, and leaves it partly filled, with S₂)"], "other_endings": ["in the same DFT with Rb₂P₃ ending in Rb, P at 0.6 Å, P₂ at 1.2 Å, Rb₂ at 1.7 Å, which ranks 0.04 J/m² behind: valence offset −1.97 eV, conduction offset +0.14 eV, dipole +2.69 eV and work of separation 0.48 J/m², with a bare ionisation energy of 2.44 eV for Rb₂P₃ and S–P nearest across (its joined cell's furthest atom, of Rb, moved 4.60 Å; less sure, for next to no gap in the joined cell, a rearranged joined cell and a rearranged bare slab)"], "bonding": "shortest distance across 2.61 Å (In–P, the film's atom first); contacts within 1.17 times their covalent radii and 0.7 Å of both atoms' shortest: In–P 0.6 per nm² at 2.61 Å, S–Rb 9.0 per nm² at 3.25–3.60 Å", "structure": {"cell_A": [[0.0, 8.96, 0.0], [-17.442, 0.0, 0.0], [0.0, 0.0, 57.6]], "symbols": "Rb P P P Rb Rb P P P Rb Rb P P P Rb Rb P P P Rb Rb P P P Rb Rb P P P Rb Rb P P P Rb Rb P P P Rb Rb P P P Rb Rb P P P Rb Rb P P P Rb Rb P P P Rb Rb P P P Rb Rb P P P Rb Rb P P P Rb Rb P P P Rb Rb P P P Rb Rb P P P Rb Rb P P P Rb Rb P P P Rb Rb P P P Rb Rb P P P Rb Rb P P P Rb Rb P P P Rb S S In P S S S S In P S S S S In P S S S S In P S S S S In P S S S S In P S S S S In P S S S S In P S S S S In P S S S S In P S S S S In P S S S S In P S S S S In P S S S S In P S S S S In P S S S S In P S S S S In P S S S S In P S S S S In P S S S S In P S S S S In P S S", "substrate_atoms": 120, "positions_from_the_learned_potential_A": [[-3.28, 8.95, 6.57], [-6.31, 0.0, 7.87], [-5.35, 1.86, 8.33], [-5.36, 7.1, 8.33], [-8.74, 2.19, 9.06], [-8.74, 6.77, 9.06], [-3.45, 7.09, 9.33], [-3.44, 1.86, 9.32], [-2.58, 8.95, 10.0], [-5.38, 4.48, 10.58], [-5.72, 0.0, 11.23], [-8.7, 4.48, 11.69], [-7.81, 6.34, 12.32], [-7.82, 2.63, 12.34], [-2.54, 6.72, 12.89], [-2.54, 2.24, 12.89], [-6.0, 2.63, 13.48], [-6.0, 6.33, 13.48], [-5.09, 4.48, 14.08], [-8.05, 0.0, 14.64], [-8.38, 4.48, 15.14], [-2.62, 8.96, 15.71], [-1.71, 1.85, 16.3], [-1.71, 7.11, 16.3], [-5.18, 2.24, 16.89], [-5.18, 6.72, 16.89], [-8.64, 7.11, 17.48], [-8.64, 1.85, 17.48], [-7.73, 0.0, 18.08], [-1.97, 4.48, 18.64], [-2.3, 0.0, 19.15], [-5.26, 4.48, 19.71], [-4.35, 6.33, 20.31], [-4.35, 2.63, 20.31], [-7.81, 6.72, 20.9], [-7.81, 2.24, 20.9], [-2.55, 2.63, 21.49], [-2.55, 6.33, 21.49], [-1.64, 4.48, 22.09], [-4.6, 0.0, 22.65], [-4.93, 4.48, 23.15], [-7.89, 8.96, 23.71], [-6.98, 1.85, 24.31], [-6.98, 7.11, 24.31], [-1.72, 2.24, 24.9], [-1.72, 6.72, 24.9], [-5.17, 7.14, 25.47], [-5.18, 1.87, 25.48], [-4.28, 0.03, 26.07], [-7.17, 4.55, 26.43], [-7.58, 0.07, 27.25], [-1.9, 4.37, 27.82], [-0.83, 6.2, 28.16], [-0.88, 2.55, 28.33], [-4.14, 6.92, 28.91], [-4.13, 2.21, 29.52], [-7.46, 2.8, 29.17], [-7.63, 6.44, 29.37], [-6.58, 4.64, 29.73], [-1.07, 5.95, 31.71], [-12.0, 8.95, 6.57], [-15.03, 0.0, 7.87], [-14.07, 1.86, 8.33], [-14.08, 7.1, 8.33], [-0.02, 2.19, 9.06], [-0.02, 6.77, 9.06], [-12.17, 7.09, 9.33], [-12.16, 1.86, 9.32], [-11.3, 8.95, 10.0], [-14.1, 4.48, 10.58], [-14.44, 0.0, 11.23], [-17.43, 4.48, 11.69], [-16.53, 6.34, 12.32], [-16.54, 2.63, 12.34], [-11.26, 6.72, 12.89], [-11.26, 2.24, 12.89], [-14.72, 2.63, 13.48], [-14.72, 6.33, 13.48], [-13.82, 4.48, 14.08], [-16.77, 0.0, 14.64], [-17.1, 4.48, 15.14], [-11.34, 8.96, 15.71], [-10.43, 1.85, 16.3], [-10.43, 7.11, 16.3], [-13.9, 2.24, 16.89], [-13.9, 6.72, 16.89], [-17.36, 7.11, 17.48], [-17.36, 1.85, 17.48], [-16.45, 0.0, 18.08], [-10.69, 4.48, 18.64], [-11.02, 0.0, 19.15], [-13.98, 4.48, 19.71], [-13.07, 6.33, 20.31], [-13.07, 2.63, 20.31], [-16.53, 6.72, 20.9], [-16.53, 2.24, 20.9], [-11.27, 2.63, 21.49], [-11.27, 6.33, 21.49], [-10.37, 4.48, 22.09], [-13.32, 0.0, 22.65], [-13.65, 4.48, 23.15], [-16.61, 8.96, 23.71], [-15.7, 1.85, 24.31], [-15.7, 7.11, 24.31], [-10.45, 2.24, 24.9], [-10.45, 6.72, 24.9], [-13.93, 7.08, 25.52], [-13.9, 1.82, 25.47], [-13.03, 8.93, 26.12], [-16.0, 4.35, 26.4], [-16.32, 0.03, 27.36], [-10.37, 4.56, 27.77], [-9.49, 6.4, 28.33], [-9.43, 2.74, 28.38], [-12.99, 7.06, 29.68], [-12.94, 2.46, 28.8], [-16.76, 2.62, 29.81], [-16.34, 6.13, 28.97], [-15.56, 4.41, 29.91], [-9.19, 4.33, 31.89], [-4.23, 1.16, 51.03], [-1.55, 8.17, 50.76], [-0.11, 1.06, 49.23], [-3.03, 0.05, 49.79], [-4.45, 7.74, 48.86], [-2.32, 1.21, 48.23], [-1.49, 5.43, 48.31], [-4.9, 3.2, 48.07], [-3.28, 6.5, 46.95], [-0.39, 4.31, 46.98], [-1.75, 3.32, 45.82], [-5.09, 5.42, 45.64], [-4.44, 0.93, 45.49], [-1.97, 7.75, 45.25], [-0.4, 2.07, 44.15], [-3.31, 8.83, 44.15], [-4.65, 7.75, 43.05], [-2.18, 0.94, 42.82], [-1.53, 5.41, 42.66], [-4.87, 3.27, 42.43], [-3.31, 6.55, 41.32], [-0.4, 4.35, 41.32], [-1.74, 3.27, 40.22], [-5.09, 5.42, 39.99], [-4.44, 0.93, 39.84], [-1.97, 7.75, 39.6], [-0.4, 2.07, 38.5], [-3.31, 8.83, 38.5], [-4.65, 7.75, 37.4], [-2.18, 0.94, 37.16], [-1.47, 5.37, 36.77], [-4.82, 3.16, 36.71], [-3.39, 6.52, 35.65], [-0.3, 4.33, 35.45], [-1.54, 3.44, 34.06], [-5.11, 5.34, 34.25], [-4.09, 1.74, 33.47], [-2.1, 7.99, 34.08], [-0.22, 2.12, 32.24], [-3.3, 8.95, 32.7], [-4.84, 7.9, 31.95], [-1.96, 0.45, 31.21], [-10.04, 1.16, 51.03], [-7.36, 8.17, 50.76], [-5.93, 1.06, 49.23], [-8.85, 0.05, 49.79], [-10.26, 7.74, 48.86], [-8.14, 1.21, 48.23], [-7.3, 5.43, 48.31], [-10.72, 3.2, 48.07], [-9.1, 6.5, 46.95], [-6.2, 4.31, 46.98], [-7.56, 3.32, 45.82], [-10.9, 5.42, 45.64], [-10.25, 0.93, 45.49], [-7.78, 7.75, 45.25], [-6.21, 2.07, 44.15], [-9.12, 8.83, 44.15], [-10.46, 7.75, 43.05], [-8.0, 0.94, 42.82], [-7.34, 5.41, 42.66], [-10.69, 3.27, 42.43], [-9.12, 6.55, 41.32], [-6.22, 4.35, 41.32], [-7.56, 3.27, 40.22], [-10.9, 5.42, 39.99], [-10.25, 0.93, 39.84], [-7.78, 7.75, 39.6], [-6.21, 2.07, 38.5], [-9.12, 8.83, 38.5], [-10.46, 7.75, 37.4], [-8.01, 0.95, 37.16], [-7.28, 5.26, 36.94], [-10.68, 3.21, 36.73], [-9.08, 6.5, 35.79], [-6.16, 4.18, 35.58], [-7.45, 3.03, 34.49], [-10.96, 5.52, 34.42], [-10.03, 0.97, 34.32], [-7.82, 7.63, 33.85], [-6.41, 0.94, 33.28], [-9.32, 8.69, 32.81], [-10.59, 7.56, 31.86], [-8.22, 0.92, 31.52], [-15.86, 1.16, 51.03], [-13.18, 8.17, 50.76], [-11.74, 1.06, 49.23], [-14.66, 0.05, 49.79], [-16.08, 7.74, 48.86], [-13.95, 1.21, 48.23], [-13.11, 5.43, 48.31], [-16.53, 3.2, 48.07], [-14.91, 6.5, 46.95], [-12.02, 4.31, 46.98], [-13.38, 3.32, 45.82], [-16.72, 5.42, 45.64], [-16.06, 0.93, 45.49], [-13.59, 7.75, 45.25], [-12.03, 2.07, 44.15], [-14.94, 8.83, 44.15], [-16.28, 7.75, 43.05], [-13.81, 0.94, 42.82], [-13.16, 5.41, 42.66], [-16.5, 3.27, 42.43], [-14.93, 6.55, 41.32], [-12.03, 4.35, 41.32], [-13.37, 3.27, 40.22], [-16.72, 5.42, 39.99], [-16.06, 0.93, 39.84], [-13.59, 7.75, 39.6], [-12.03, 2.07, 38.5], [-14.94, 8.83, 38.5], [-16.28, 7.75, 37.4], [-13.83, 0.97, 37.16], [-13.08, 5.47, 37.08], [-16.54, 3.17, 36.61], [-14.86, 6.6, 35.77], [-12.03, 4.36, 35.74], [-13.41, 3.36, 34.59], [-16.46, 5.43, 34.25], [-16.08, 1.09, 33.91], [-13.62, 7.87, 33.92], [-12.39, 1.22, 33.91], [-14.94, 0.0, 32.64], [-15.84, 7.87, 31.29], [-13.51, 1.17, 31.67]], "relaxed_positions_A": [[-3.28, 8.95, 6.57], [-6.31, 0.0, 7.87], [-5.35, 1.86, 8.33], [-5.36, 7.1, 8.33], [-8.74, 2.19, 9.06], [-8.74, 6.77, 9.06], [-3.45, 7.09, 9.33], [-3.44, 1.86, 9.32], [-2.58, 8.95, 10.0], [-5.38, 4.48, 10.58], [-5.72, 0.0, 11.23], [-8.7, 4.48, 11.69], [-7.81, 6.34, 12.32], [-7.82, 2.63, 12.34], [-2.54, 6.72, 12.89], [-2.54, 2.24, 12.89], [-6.0, 2.63, 13.48], [-6.0, 6.33, 13.48], [-5.09, 4.48, 14.08], [-8.05, 0.0, 14.64], [-8.38, 4.48, 15.14], [-2.62, 8.96, 15.71], [-1.71, 1.85, 16.3], [-1.71, 7.11, 16.3], [-5.18, 2.24, 16.89], [-5.18, 6.72, 16.89], [-8.64, 7.11, 17.48], [-8.64, 1.85, 17.48], [-7.73, 0.0, 18.08], [-1.97, 4.48, 18.64], [-2.3, 0.0, 19.15], [-5.26, 4.48, 19.71], [-4.35, 6.33, 20.31], [-4.35, 2.63, 20.31], [-7.81, 6.72, 20.9], [-7.81, 2.24, 20.9], [-2.55, 2.63, 21.49], [-2.55, 6.33, 21.49], [-1.64, 4.48, 22.09], [-4.6, 0.0, 22.65], [-4.93, 4.48, 23.15], [-7.89, 8.96, 23.71], [-6.98, 1.85, 24.31], [-6.98, 7.11, 24.31], [-1.72, 2.24, 24.9], [-1.72, 6.72, 24.9], [-5.16, 7.13, 25.46], [-5.18, 1.88, 25.48], [-4.26, 0.03, 26.08], [-7.21, 4.54, 26.49], [-7.56, 0.05, 27.22], [-1.95, 4.34, 27.85], [-0.84, 6.15, 28.07], [-0.84, 2.52, 28.32], [-4.19, 6.86, 28.82], [-4.16, 2.14, 29.31], [-7.46, 2.75, 29.22], [-7.59, 6.43, 29.39], [-6.55, 4.6, 29.79], [-1.1, 5.94, 31.65], [-12.0, 8.95, 6.57], [-15.03, 0.0, 7.87], [-14.07, 1.86, 8.33], [-14.08, 7.1, 8.33], [-0.02, 2.19, 9.06], [-0.02, 6.77, 9.06], [-12.17, 7.09, 9.33], [-12.16, 1.86, 9.32], [-11.3, 8.95, 10.0], [-14.1, 4.48, 10.58], [-14.44, 0.0, 11.23], [-17.43, 4.48, 11.69], [-16.53, 6.34, 12.32], [-16.54, 2.63, 12.34], [-11.26, 6.72, 12.89], [-11.26, 2.24, 12.89], [-14.72, 2.63, 13.48], [-14.72, 6.33, 13.48], [-13.82, 4.48, 14.08], [-16.77, 0.0, 14.64], [-17.1, 4.48, 15.14], [-11.34, 8.96, 15.71], [-10.43, 1.85, 16.3], [-10.43, 7.11, 16.3], [-13.9, 2.24, 16.89], [-13.9, 6.72, 16.89], [-17.36, 7.11, 17.48], [-17.36, 1.85, 17.48], [-16.45, 0.0, 18.08], [-10.69, 4.48, 18.64], [-11.02, 0.0, 19.15], [-13.98, 4.48, 19.71], [-13.07, 6.33, 20.31], [-13.07, 2.63, 20.31], [-16.53, 6.72, 20.9], [-16.53, 2.24, 20.9], [-11.27, 2.63, 21.49], [-11.27, 6.33, 21.49], [-10.37, 4.48, 22.09], [-13.32, 0.0, 22.65], [-13.65, 4.48, 23.15], [-16.61, 8.96, 23.71], [-15.7, 1.85, 24.31], [-15.7, 7.11, 24.31], [-10.45, 2.24, 24.9], [-10.45, 6.72, 24.9], [-13.92, 7.08, 25.52], [-13.9, 1.83, 25.5], [-13.01, 8.93, 26.14], [-15.96, 4.36, 26.41], [-16.3, -0.0, 27.26], [-10.42, 4.55, 27.88], [-9.46, 6.41, 28.38], [-9.44, 2.69, 28.42], [-12.92, 7.01, 29.38], [-12.92, 2.44, 28.75], [-16.69, 2.61, 29.73], [-16.43, 6.15, 29.03], [-15.56, 4.46, 29.98], [-9.27, 4.38, 31.67], [-4.24, 1.18, 51.01], [-1.56, 8.2, 50.74], [-0.13, 1.09, 49.21], [-3.05, 0.08, 49.76], [-4.46, 7.77, 48.84], [-2.34, 1.24, 48.21], [-1.5, 5.45, 48.29], [-4.92, 3.22, 48.05], [-3.3, 6.53, 46.93], [-0.4, 4.33, 46.96], [-1.76, 3.35, 45.8], [-5.1, 5.44, 45.62], [-4.45, 0.96, 45.47], [-1.98, 7.78, 45.23], [-0.41, 2.1, 44.13], [-3.32, 8.85, 44.13], [-4.66, 7.78, 43.03], [-2.2, 0.96, 42.79], [-1.54, 5.44, 42.64], [-4.89, 3.3, 42.41], [-3.32, 6.58, 41.3], [-0.42, 4.37, 41.3], [-1.76, 3.3, 40.2], [-5.1, 5.44, 39.97], [-4.45, 0.96, 39.82], [-1.98, 7.78, 39.58], [-0.41, 2.1, 38.48], [-3.32, 8.85, 38.48], [-4.66, 7.78, 37.37], [-2.19, 0.97, 37.14], [-1.5, 5.42, 36.78], [-4.86, 3.23, 36.73], [-3.39, 6.57, 35.58], [-0.32, 4.36, 35.46], [-1.52, 3.39, 34.12], [-5.12, 5.38, 34.25], [-4.07, 1.8, 33.33], [-2.08, 8.05, 34.06], [-0.15, 2.13, 32.14], [-3.28, 8.99, 32.64], [-4.78, 7.86, 31.92], [-1.92, 0.44, 31.15], [-10.06, 1.18, 51.01], [-7.38, 8.2, 50.74], [-5.94, 1.09, 49.21], [-8.86, 0.08, 49.76], [-10.28, 7.77, 48.84], [-8.15, 1.24, 48.21], [-7.32, 5.45, 48.29], [-10.73, 3.22, 48.05], [-9.11, 6.53, 46.93], [-6.22, 4.33, 46.96], [-7.58, 3.35, 45.8], [-10.92, 5.44, 45.62], [-10.26, 0.96, 45.47], [-7.79, 7.78, 45.23], [-6.23, 2.1, 44.13], [-9.14, 8.85, 44.13], [-10.48, 7.78, 43.03], [-8.01, 0.96, 42.79], [-7.36, 5.44, 42.64], [-10.7, 3.3, 42.41], [-9.13, 6.58, 41.3], [-6.23, 4.37, 41.3], [-7.57, 3.3, 40.2], [-10.92, 5.44, 39.97], [-10.26, 0.96, 39.82], [-7.79, 7.78, 39.58], [-6.23, 2.1, 38.48], [-9.14, 8.85, 38.48], [-10.48, 7.78, 37.37], [-8.02, 0.98, 37.14], [-7.31, 5.36, 36.94], [-10.67, 3.27, 36.78], [-9.1, 6.53, 35.69], [-6.22, 4.24, 35.57], [-7.47, 3.11, 34.46], [-11.01, 5.48, 34.4], [-10.03, 0.91, 34.35], [-7.87, 7.52, 33.74], [-6.43, 0.92, 33.14], [-9.37, 8.66, 32.74], [-10.75, 7.58, 31.86], [-8.36, 0.95, 31.42], [-15.87, 1.18, 51.01], [-13.19, 8.2, 50.74], [-11.75, 1.09, 49.21], [-14.68, 0.08, 49.76], [-16.09, 7.77, 48.84], [-13.96, 1.24, 48.21], [-13.13, 5.45, 48.29], [-16.55, 3.22, 48.05], [-14.92, 6.53, 46.93], [-12.03, 4.33, 46.96], [-13.39, 3.35, 45.8], [-16.73, 5.44, 45.62], [-16.08, 0.96, 45.47], [-13.61, 7.78, 45.23], [-12.04, 2.1, 44.13], [-14.95, 8.85, 44.13], [-16.29, 7.78, 43.03], [-13.82, 0.96, 42.79], [-13.17, 5.44, 42.64], [-16.52, 3.3, 42.41], [-14.95, 6.58, 41.3], [-12.04, 4.37, 41.3], [-13.38, 3.3, 40.2], [-16.73, 5.44, 39.97], [-16.08, 0.96, 39.82], [-13.61, 7.78, 39.58], [-12.04, 2.1, 38.48], [-14.95, 8.85, 38.48], [-16.29, 7.78, 37.37], [-13.85, 1.0, 37.15], [-13.11, 5.5, 37.09], [-16.52, 3.26, 36.68], [-14.86, 6.62, 35.73], [-12.06, 4.35, 35.75], [-13.45, 3.27, 34.71], [-16.47, 5.44, 34.26], [-16.14, 1.04, 33.93], [-13.59, 7.9, 33.94], [-12.34, 1.23, 33.85], [-14.96, -0.01, 32.65], [-15.8, 7.84, 31.28], [-13.55, 1.21, 31.7]], "largest_force_eV_per_A": 0.049}, "notes_on_the_results": {"warnings": ["InPS₄'s bare levels, and so the dipole, are those of its partly filled plane, and may be far from a real surface's. So may the line-up, where the crystals hardly bond.", "The joined cell has next to no gap in r²SCAN, so the offsets depend on how the states there are filled.", "The joined cell has rearranged, moving an atom of Rb in Rb₂P₃ by 1.6 Å and an atom of In in InPS₄ by 1.4 Å, and another search could end elsewhere."]}, "run_times": ["structure search with the learned potential PET-MAD and D3 (246 atoms): 821 s on 16 vCPUs (AMD EPYC).", "r²SCAN+rVV10 potentials and edges of a bulk crystal in our DFT code, 2 runs (6 to 10 atoms): 9 s each on 16 vCPUs (AMD EPYC, Intel Xeon).", "HSE06 band edges of a bulk crystal in our DFT code, 2 runs (6 to 10 atoms): 11 to 31 s each on 16 vCPUs (AMD EPYC, Intel Xeon).", "r²SCAN+rVV10 relaxation of a slab in our DFT code, 5 runs (120 to 246 atoms): 110 to 1,444 s each on 16 vCPUs (AMD EPYC).", "r²SCAN+rVV10 single point of a slab in our DFT code, 2 runs (246 atoms): 259 to 280 s each on 60 vCPUs (AMD EPYC).", "r²SCAN+rVV10 single point of a slab in our DFT code, 3 runs (120 to 126 atoms): 96 to 157 s each on 16 vCPUs (AMD EPYC)."]}